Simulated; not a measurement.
{"formula": "AcOAt", "space_group": "P4/nmm", "property": "Bader charges", "method": {"name": "r²SCAN+rVV10, with Bader's analysis of the density", "program": "our DFT code", "known_error": "In our tests on over 100 crystals, our DFT code's and VASP's mean charges of an element differed by 0.01 e in the median, and by about 0.3 e at most, in perchlorates, where our DFT code's match a calculation with all the electrons."}, "notes": ["A Bader charge is not an oxidation state: in a salt it's usually smaller, and in an alloy it also counts how the atoms share the space.", "Our own script averages the atoms' charges, and gives any maximum of the density on a bond between two like atoms of a non-metal or metalloid to those atoms.", "The values leave out spin–orbit coupling.", "The remaining notes are on the crystal's structure and ground state.", "Nearly all the compounds of At from which the hull is built are copies of like elements' compounds, so a missing competing phase is likelier than usual.", "Spin–orbit coupling, left out unless a result names it, is strong in At. In our r²SCAN tests it raised four astatides' formation energies by 0.2 eV per At atom, lowered KAtF₄'s by as much, and narrowed the astatides' gaps by up to 0.9 eV.", "The gap in r²SCAN+rVV10 is typically 20 to 30% too narrow, by our tests.", "With spin–orbit coupling a gap in r²SCAN+rVV10 is usually too narrow, so it needn't be nearer the real one than the gap without."], "values": {"mean_charges_e": {"Ac": 2.16, "O": -1.45, "At": -0.71}, "mean_basin_volumes_Å3": {"Ac": 23.8, "O": 14.6, "At": 50.4}}, "structure": {"origin_choice": 2, "cell": {"a": 4.321, "c": 9.51}, "sites": [["Ac", "2c", 0.25, 0.25, 0.1292], ["O", "2a", 0.75, 0.25, 0], ["At", "2c", 0.25, 0.25, 0.6602]], "relaxed_in": "r²SCAN+rVV10", "starting_structure": "a guess, made by putting other elements into another crystal's structure, with its cell estimated from like compounds, by learned potentials and a fit to DFT's volumes"}, "ground_state": {"method": "r²SCAN+rVV10", "program": "our DFT code", "energy_above_hull_meV_per_atom": 0, "magnetic_order": "none"}, "run_times": {"this_property": ["Our DFT code, r²SCAN+rVV10 single point with Bader charges (6 atoms, 216 k-points): 28 s on 4 vCPUs (Intel Xeon)."]}}